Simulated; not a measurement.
{"series": "Wet etching by H₂O₂ with NH₃, as an oxidant, with 3 further water molecules: Si–H, with SiH₃ or GeH₃ on the centre", "what_changes": "the number of GeH₃ groups on the centre", "about": "These values are gathered from the members' own records, and the series may have further members that aren't given here. A pair of members is compared in the methods that have both. The methods disagree on it if two put it in opposite orders, each by more than any stated margin, and it's otherwise too close to tell if one is within that margin. Signs are counted likewise. A percentage is null where the mean size is within the margin. Agreement between methods doesn't show that they're right.", "quantities": [{"quantity": "the free-energy barrier at 25 °C, in kJ/mol, as the largest rise from the separate reactants, their complex or an intermediate", "methods_and_checks": ["Each cluster is a free molecule, whose name gives the bond that breaks after a dash, or as atoms 1 and 2 of its SMILES, and one step's rate isn't a film's etch rate. The functionals' values are def2-TZVPD single points by PySCF 2.15.1, in SMD water unless another continuum is named, on B3LYP-D4's structures, which a learned potential proposed, and with B3LYP-D4's vibrations. Any CCSD(T) is Psi4 1.11's DLPNO, with MP2's correction to the basis limit and ωB97M-V's solvation. The separate reactants are the cluster alone, and the etchant with its waters, each at 1 mol/L but for water, which is pure. Every method's barrier is along the path whose top is the lowest found by ωB97M-V, though it may start from a minimum beside that path, and every method's highest free energy is on that same path, which needn't be the lowest by the other methods. These calculations missed their check against measurements. ωB97M-V's barriers are 13 kJ/mol (17%) off on average for molecules in water, and order 49 of 53 clearly different pairs rightly, but its differences are about as far off as the measured ones are large. Against films' etch rates it's 27 kJ/mol (30%) off for Si, Ge and their compounds, and 44 (54%) too low for metals' oxides. It orders only 24 of 35 clear pairs of films rightly, and wrongly makes nitride faster than silica in dilute HF, and Ge slower than Si in H₂O₂.", "In our oxidations by peroxides, ωB97M-V is on average 14 kJ/mol (about 12% of the barrier) above CCSD(T) at 100 highest saddles whose O–O is over 1.7 Å, by up to 49, but on average level with it at 292 shorter ones. So a barrier with a long O–O is probably too high, and its choice between two mechanisms with unlike O–O lengths is unreliable.", "The products' complex is the lowest oxidised form that was found, which may lie further steps beyond the last saddle.", "The etchant's parts start together, and the cost of bringing them together from a dilute bath is left out."], "members": [{"member": "Si(SiH₃)₃–H", "note": "Oxidation in several steps. Its zero leaves out the coming together of NH₃ and H₂O₂ from a dilute bath, whose free energy is +3 kJ/mol by ωB97M-V at 1 mol/L, from three waters round each.", "ωB97M-V": 128.3, "PBE0-D3(BJ)": 109.4, "r²SCAN-D4": 76.9, "LC-ωPBE-D3(BJ)": 151.4, "ωB97M-V in C-PCM": 129.8}, {"member": "Si(GeH₃)₃–H", "note": "Oxidation in several steps. Its zero leaves out the coming together of NH₃ and H₂O₂ from a dilute bath, whose free energy is +3 kJ/mol by ωB97M-V at 1 mol/L, from three waters round each.", "ωB97M-V": 121.5, "PBE0-D3(BJ)": 103.9, "r²SCAN-D4": 68.1, "LC-ωPBE-D3(BJ)": 145.4, "ωB97M-V in C-PCM": 125.6}], "agreement": {"margin": 4.0, "all methods": {"on_each_member's_sign": {"agree": 2, "disagree": 0}, "on_each_pair's_order": {"agree": 1, "disagree": 0}}, "PBE0-D3(BJ) against ωB97M-V": {"on_each_member's_sign": {"agree": 2, "disagree": 0}, "on_each_pair's_order": {"agree": 1, "disagree": 0}, "mean_difference": -18.2, "mean_absolute_difference_as_percent_of_the_mean_size": 14.6, "mean_absolute_difference_in_changes_between_members_as_percent_of_their_mean_size": 19.1}, "r²SCAN-D4 against ωB97M-V": {"on_each_member's_sign": {"agree": 2, "disagree": 0}, "on_each_pair's_order": {"agree": 1, "disagree": 0}, "mean_difference": -52.4, "mean_absolute_difference_as_percent_of_the_mean_size": 42.0, "mean_absolute_difference_in_changes_between_members_as_percent_of_their_mean_size": 29.4}, "LC-ωPBE-D3(BJ) against ωB97M-V": {"on_each_member's_sign": {"agree": 2, "disagree": 0}, "on_each_pair's_order": {"agree": 1, "disagree": 0}, "mean_difference": 23.5, "mean_absolute_difference_as_percent_of_the_mean_size": 18.8, "mean_absolute_difference_in_changes_between_members_as_percent_of_their_mean_size": 11.8}, "ωB97M-V in C-PCM against ωB97M-V": {"on_each_member's_sign": {"agree": 2, "disagree": 0}, "on_each_pair's_order": {"agree": 1, "disagree": 0}, "mean_difference": 2.8, "mean_absolute_difference_as_percent_of_the_mean_size": 2.2, "mean_absolute_difference_in_changes_between_members_as_percent_of_their_mean_size": 38.2}}}, {"quantity": "the path's highest free energy above the separate reactants at 25 °C, in kJ/mol", "methods_and_checks": ["Each cluster is a free molecule, whose name gives the bond that breaks after a dash, or as atoms 1 and 2 of its SMILES, and one step's rate isn't a film's etch rate. The functionals' values are def2-TZVPD single points by PySCF 2.15.1, in SMD water unless another continuum is named, on B3LYP-D4's structures, which a learned potential proposed, and with B3LYP-D4's vibrations. Any CCSD(T) is Psi4 1.11's DLPNO, with MP2's correction to the basis limit and ωB97M-V's solvation. The separate reactants are the cluster alone, and the etchant with its waters, each at 1 mol/L but for water, which is pure. Every method's barrier is along the path whose top is the lowest found by ωB97M-V, though it may start from a minimum beside that path, and every method's highest free energy is on that same path, which needn't be the lowest by the other methods. These calculations missed their check against measurements. ωB97M-V's barriers are 13 kJ/mol (17%) off on average for molecules in water, and order 49 of 53 clearly different pairs rightly, but its differences are about as far off as the measured ones are large. Against films' etch rates it's 27 kJ/mol (30%) off for Si, Ge and their compounds, and 44 (54%) too low for metals' oxides. It orders only 24 of 35 clear pairs of films rightly, and wrongly makes nitride faster than silica in dilute HF, and Ge slower than Si in H₂O₂.", "In our oxidations by peroxides, ωB97M-V is on average 14 kJ/mol (about 12% of the barrier) above CCSD(T) at 100 highest saddles whose O–O is over 1.7 Å, by up to 49, but on average level with it at 292 shorter ones. So a barrier with a long O–O is probably too high, and its choice between two mechanisms with unlike O–O lengths is unreliable.", "The products' complex is the lowest oxidised form that was found, which may lie further steps beyond the last saddle.", "The etchant's parts start together, and the cost of bringing them together from a dilute bath is left out."], "members": [{"member": "Si(SiH₃)₃–H", "ωB97M-V": 128.3, "PBE0-D3(BJ)": 109.4, "r²SCAN-D4": 76.9, "LC-ωPBE-D3(BJ)": 151.4, "ωB97M-V in C-PCM": 129.8}, {"member": "Si(GeH₃)₃–H", "ωB97M-V": 121.5, "PBE0-D3(BJ)": 103.9, "r²SCAN-D4": 68.1, "LC-ωPBE-D3(BJ)": 145.4, "ωB97M-V in C-PCM": 125.6}], "agreement": {"margin": 4.0, "all methods": {"on_each_member's_sign": {"agree": 2, "disagree": 0}, "on_each_pair's_order": {"agree": 1, "disagree": 0}}, "PBE0-D3(BJ) against ωB97M-V": {"on_each_member's_sign": {"agree": 2, "disagree": 0}, "on_each_pair's_order": {"agree": 1, "disagree": 0}, "mean_difference": -18.2, "mean_absolute_difference_as_percent_of_the_mean_size": 14.6, "mean_absolute_difference_in_changes_between_members_as_percent_of_their_mean_size": 19.1}, "r²SCAN-D4 against ωB97M-V": {"on_each_member's_sign": {"agree": 2, "disagree": 0}, "on_each_pair's_order": {"agree": 1, "disagree": 0}, "mean_difference": -52.4, "mean_absolute_difference_as_percent_of_the_mean_size": 42.0, "mean_absolute_difference_in_changes_between_members_as_percent_of_their_mean_size": 29.4}, "LC-ωPBE-D3(BJ) against ωB97M-V": {"on_each_member's_sign": {"agree": 2, "disagree": 0}, "on_each_pair's_order": {"agree": 1, "disagree": 0}, "mean_difference": 23.5, "mean_absolute_difference_as_percent_of_the_mean_size": 18.8, "mean_absolute_difference_in_changes_between_members_as_percent_of_their_mean_size": 11.8}, "ωB97M-V in C-PCM against ωB97M-V": {"on_each_member's_sign": {"agree": 2, "disagree": 0}, "on_each_pair's_order": {"agree": 1, "disagree": 0}, "mean_difference": 2.8, "mean_absolute_difference_as_percent_of_the_mean_size": 2.2, "mean_absolute_difference_in_changes_between_members_as_percent_of_their_mean_size": 38.2}}}]}